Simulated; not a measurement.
{"formula": "BaCa4", "space_group": "R-3m", "property": "relaxed structure and formation energy", "method": {"name": "r²SCAN", "program": "dft", "known_error": "On alloys and other crystals with few anions or none in our tests, it missed measured formation enthalpies by 0.05 eV per atom and volumes by 1.5% on average. Its competing phases and elements may have used any of our builds. Put on one zero, their energies agreed within 0.13 meV per atom in nine of ten, but about one magnetic run in fifty ended in another state."}, "notes": ["A learned potential took the relaxation's first steps, and DFT finished it. No distortion of lower symmetry was looked for, except any that an order of spins or orbitals brings, so the crystal may be unstable against one.", "The hull is built from a list of measured and predicted phases of these elements, in the same method. Most of those were relaxed by a learned potential and then loosely by DFT, which in a few left the potential's cell as it was.", "The states at the Fermi level are averaged over about 0.1 eV.", "A label such as Ca1 counts that element's sites, in the structure's order.", "The formation energy is relative to bcc Ba and fcc Ca.", "Our list of phases has no other structure of this formula, so none was compared."], "caution": "Some of these results are doubtful; see the notes after them.", "structure": {"cell": {"a": 4.027, "c": 50.166}, "sites": [["Ba", "3a", 0, 0, 0], ["Ca", "6c", 0, 0, 0.1988], ["Ca", "6c", 0, 0, 0.4039]], "relaxed_in": "r²SCAN", "before_relaxation": {"source": "a guess, made by putting other elements into another crystal's structure, and relaxing or resizing it with learned potentials", "space_group": "R-3m", "cell": {"a": 4.023, "c": 49.579}, "sites": [["Ba", "3a", 0, 0, 0], ["Ca", "6c", 0, 0, 0.199], ["Ca", "6c", 0, 0, 0.4036]]}}, "values": {"formation_energy_eV_per_atom": 0.021, "energy_above_hull_meV_per_atom": 21, "cohesive_energy_eV_per_atom": 2.05, "band_gap_eV": 0.0, "states_at_fermi_level_per_eV_per_atom": 0.76, "unenhanced_sommerfeld_coefficient_mJ_per_K2_per_mol_of_atoms": 1.8, "density_g_per_cm3": 2.1, "volume_Å3_per_atom": 46.96, "magnetic_order": "antiferromagnetic", "kind_of_order_is_decided_in_this_method": true, "net_moment_μB_per_formula_unit": 0.0, "dimensions_of_bonding": 3, "is_polar": false, "nearest_neighbours_Å": {"Ca–Ca": 3.97, "Ba–Ba": 4.03}, "neighbours": {"Ba": "6 Ba at 4.03 Å and 6 Ca at 4.23 Å [cuboctahedron]", "Ca1": "12 Ca (6 at 3.97 and 6 at 4.03 Å) [cuboctahedron]", "Ca2": "9 Ca (3 at 3.97 and 6 at 4.03 Å) and 3 Ba at 4.23 Å [cuboctahedron]"}, "lowest_mixture_of_other_formulas": [{"formula": "Ca", "share_of_atoms": 0.8}, {"formula": "Ba", "share_of_atoms": 0.2}], "energy_above_that_mixture_meV_per_atom": 21}, "notes_on_the_results": {"notes": ["The relaxed crystal is itself among the listed phases, one built by analogy with a form of BaSr₄.", "Only some starts reach its moments, and DFT often gives such a metal moments that the real one lacks, so this one's may not be real."]}, "run_times": {"relaxation_and_ground_state": ["The learned potential PET-MAD, first guess at the structure, which DFT may not use (5 atoms): 10 s on 4 vCPUs (Intel Xeon).", "r²SCAN single point, 7 runs: from 8 s (5 atoms, 169 k-points, light settings) to 49 s (5 atoms, 196 k-points, spin-polarised, light settings) on 4 vCPUs (AMD EPYC), summing to 3.0 min.", "r²SCAN single point, 2 runs (10 atoms, spin-polarised, light settings): 10 s (98 k-points) and 15 s (100 k-points) on 16 vCPUs.", "r²SCAN relaxation, 5 runs: from 9 s (5 atoms, 400 k-points, 5 steps) to 31 s (5 atoms, 400 k-points, spin-polarised, 4 steps) on 16 vCPUs (AMD EPYC), summing to 1.9 min.", "r²SCAN single point with band energies (10 atoms, 256 k-points, bands at 60 k-points, spin-polarised): 33 s on 16 vCPUs (AMD EPYC).", "Together these used 58 vCPU-minutes."]}}